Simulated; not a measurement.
{"reaction": "Ru(cyclo[CHCHCHCHN])(EtCp) + Si(NH2)4 → Ru(cyclo[CHCHCHCHN])(NHSi(NH2)3) + EtCpH", "site": "Si(NH2)4 stands for an amino group. The surface is silicon nitride.", "what": "Exchange. It breaks Ru–C and H–N, and makes Ru–N and H–C.", "abbreviations": {"EtCpH": "1-ethylcyclopentadiene, C7H10", "EtCp": "ethylcyclopentadienyl, C7H9"}, "about": "In area-selective deposition, unwanted growth often starts at a few sites or flaws of the surface that should stay bare. This is one first reaction at such a site, of a precursor, a fragment of one, an inhibitor, a co-reactant or a by-product. The second reactant is a small molecule that stands for one site of a surface, and its other groups only cap the bonds that would go on into the solid. It's free in the gas, so it lacks the solid's stiffness, crowding and neighbouring sites, and a cap that bends round and binds can set a value or a trend. Each molecule is taken as a monomer, though some dimerise, as many of Al's do. The entropies and rates are those of two free molecules, so they don't give a chance of sticking to a surface. The reaction was listed by rule, so the same pair may react faster in another way, and its molecules may never have been made. A complex may be held by a cap, and needn't be the lowest. Formulas show which atoms were joined at the start, and no multiple bonds.", "method": {"program": "PySCF 2.15.1, in Gaussian basis sets with density fitting. Elements beyond Kr have scalar-relativistic core potentials, and lighter ones no relativity.", "search": "The learned potential OrbMol-v2 searched each molecule's shapes, conformers and spins. It sought the path from random guesses with the bonds half made, and by drawing the free molecules together, and followed each saddle down on both sides. Isomers of one complex are taken to interconvert freely.", "structures": "The lowest few forms of each molecule and the lowest path's saddles were relaxed in ωB97X-D3(BJ), in def2-TZVP with def2-SVP on C and H. So were that path's intermediates, and the reactants' complex and the deepest one where the potential binds them by over 34 kJ/mol, in one whole spin. That functional also gave the harmonic vibrations (by finite differences), the dipoles, the Mayer bond orders and the Hirshfeld charges, whose free atoms are spherical, spin-restricted Hartree–Fock ones.", "energies": "Single points on those structures in def2-TZVPD, with no counterpoise correction. ωB97M-V is the main method, and each molecule has the spin that is lowest in it. Open shells are unrestricted, and so is a singlet saddle, pair's complex or molecule with a partly filled d shell, where ωB97X-D3(BJ) finds that lower. Those states were tested for stability only in that functional, from which the others start. The d⁰ molecules of Cr, Ru and Os were tested too, unless a doubt says otherwise, but are taken as open shells only where all four functionals prefer that by 8 kJ/mol or more, since exact exchange favours it. Other singlet molecules are restricted and untested. r²SCAN has no exact exchange, and usually puts barriers too low. Spin–orbit coupling is left out, but for the levels of free O, OH and halogen atoms, which are from separate first-order PBE0 runs in our DFT code.", "thermal_terms": "Ideal gases at 1 bar, of rigid rotors with unscaled harmonic vibrations, each in one conformer. The entropy of modes under about 100 cm⁻¹ is damped by Grimme's formula. All the methods share these terms.", "rates": "Transition-state theory from the free reactants over each saddle, with Eckart's tunnelling. That is in series with their meeting, as hard spheres 5 Å across, and with the products' parting, by detailed balance with such a meeting (or for a single product, with its falling apart at kT/h). They're forward rates, in the limit of high pressure, with any complex in a steady state. An error of 10 kJ/mol changes one eightfold at 300 °C. The shared entropies' error can be tenfold too, and isn't in the spread."}, "known_errors": ["Against measurements on small molecules, ωB97M-V missed three of our five marks. Its reaction enthalpies are off by 7 kJ/mol on average (8%) in 27 cases with no transition metal, which passed, and by 20 (24%) in 14 with one, which missed. Its 16 rates of abstraction are off threefold on average, which passed. Its 12 other rates are off twentyfold, and their changes between like cases by 106%, which missed. The worst are its only two of transition metals: Ti(NMe2)4 with NH3 is ten million times too slow, for no known reason, and Fe(CO)4 with H2, which changes spin, 20,000 times too fast. Its 20 activation energies are off by 7 kJ/mol (42%), which missed. In that order CCSD(T), which lacks that Ti case, is off by 6%, 16%, elevenfold, eightfold and 21%. Four more cases have no calculated rate. Nearly all the rates are of silanes and germanes, and none is of Mo, W, Ru, Rh or Ir, nor of an exchange between centres, a silylation, an addition to an oxo or a transfer of O.", "In 47 random cases with a rate, most of them small, a separate search from other random starts gave one over ten times higher in 1 (2%), by 300,000 times, and over ten times lower in 2.", "DFT refines only the potential's lowest saddle for a stage, unless that fails. ", "No site's model was checked against a measurement on a surface. So a small difference between two sites may be chance."], "molecules": {"Ru(cyclo[CHCHCHCHN])(EtCp)": {"spin": "singlet", "reacting_bonds": ["Ru–C 2.16 Å, order 0.53; summed over that group's 5 donor atoms, 2.51"], "charges_e": ["Ru +0.31"], "dipole_D": 1.69, "symmetry_number": 1}, "Si(NH2)4": {"spin": "singlet", "reacting_bonds": ["H–N 1.01 Å, order 0.95"], "dipole_D": 0.01, "symmetry_number": 4}, "Ru(cyclo[CHCHCHCHN])(NHSi(NH2)3)": {"spin": "singlet", "reacting_bonds": ["Ru–N 1.95 Å, order 0.73"], "charges_e": ["Ru +0.32"], "dipole_D": 2.78, "symmetry_number": 1}, "EtCpH": {"spin": "singlet", "reacting_bonds": ["H–C 1.11 Å, order 0.92"], "dipole_D": 0.76, "symmetry_number": 1}}, "reaction_enthalpy_at_298_K_kJ_mol": {"ωB97M-V": 200.4, "PW6B95-D3(BJ)": 200.9, "PBE0-D3(BJ)": 196.1, "r²SCAN-D4": 187.8, "range": "13.1 kJ/mol, 7% of their mean size", "signs": "agree"}, "of_which_zero_point_kJ_mol": -2.8, "reaction_entropy_at_298_K_J_mol_K": 28.8, "ωB97M-V_reaction_free_energy_at_1_bar_kJ_mol": {"100 °C": 190.1, "200 °C": 188.0, "300 °C": 186.1, "400 °C": 184.3}, "paths": [{"whole_spin": "singlet", "tries": 248, "path": "The lowest found. A lower one may exist.", "stages": [{"saddle_between": "the reactants' complex and the products' complex, by descents on the potential, whose saddle is like this one", "imaginary_mode_cm-1": "1277i", "enthalpy_over_the_free_reactants_at_298_K_kJ_mol": {"ωB97M-V": 191.1, "PW6B95-D3(BJ)": 193.3, "PBE0-D3(BJ)": 172.0, "r²SCAN-D4": 161.7, "range": "31.6 kJ/mol, 18% of their mean size", "signs": "agree"}, "of_which_zero_point_kJ_mol": -8.8, "entropy_at_298_K_J_mol_K": -188.9, "parting": ["Ru–C 2.40 Å, order 0.43; summed over that group's 5 donor atoms, 0.84", "H–N 1.39 Å, order 0.30"], "forming": ["Ru–N 2.12 Å, order 0.54", "H–C 1.32 Å, order 0.58"], "other_bonds_between_the_two": ["Ru–N 2.18 Å, order 0.42"], "charge_on_the_first_reactants_atoms_e": -0.04, "structure_Å": "Ru 0.00 0.00 0.00; C 1.98 -2.15 4.86; H 3.04 -2.25 4.59; H 1.72 -1.08 4.83; H 1.86 -2.50 5.90; C 1.10 -2.95 3.90; H 0.04 -2.89 4.22; H 1.35 -4.02 3.98; C 1.20 -2.54 2.46; C 0.24 -2.96 1.43; H -0.27 -3.93 1.47; C 0.73 -2.40 0.18; H 0.40 -2.71 -0.81; C 1.79 -1.53 0.47; H 2.48 -1.09 -0.26; C 2.08 -1.66 1.89; H 2.89 -1.14 2.41; C -1.02 -0.19 -1.89; H -1.69 -0.99 -2.20; C -1.37 1.06 -1.28; H -2.37 1.41 -1.00; C -0.15 1.78 -1.13; H -0.01 2.78 -0.73; N 0.93 1.08 -1.65; C 0.39 -0.12 -2.07; H 1.04 -0.88 -2.52; N -1.32 -0.80 1.45; H -2.27 -0.96 1.15; H -0.67 -2.02 1.62; Si -1.05 0.53 2.50; N 0.57 0.92 1.89; H 1.33 0.38 2.29; H 0.82 1.90 1.86; N -1.94 1.99 2.32; H -2.79 2.10 2.84; H -1.99 2.45 1.42; N -1.20 0.11 4.15; H -1.02 -0.84 4.44; H -1.07 0.77 4.89"}], "lowest_complexes_found": [{"what": "the products' complex", "enthalpy_over_the_free_reactants_at_298_K_kJ_mol": {"ωB97M-V": 153.9, "PW6B95-D3(BJ)": 161.3, "PBE0-D3(BJ)": 144.4, "r²SCAN-D4": 132.5, "range": "28.8 kJ/mol, 19% of their mean size", "signs": "agree"}, "entropy_at_298_K_J_mol_K": -182.9, "parting": ["Ru–C 2.17 Å, order 0.64; summed over that group's 5 donor atoms, 1.36", "H–N 2.34 Å, order 0.00"], "forming": ["Ru–N 2.09 Å, order 0.64", "H–C 1.10 Å, order 0.89"], "other_bonds_between_the_two": ["Ru–N 2.16 Å, order 0.47"], "charge_on_the_first_reactants_atoms_e": 0.12}]}], "rates": {"°C": [100, 200, 300, 400], "log10_rate_constant_cm3_per_molecule_and_s": {"ωB97M-V": [-43.1, -37.4, -33.7, -31.0], "PW6B95-D3(BJ)": [-43.5, -37.7, -33.9, -31.2], "PBE0-D3(BJ)": [-40.5, -35.3, -31.9, -29.5], "r²SCAN-D4": [-39.0, -34.2, -31.0, -28.7], "range": [4.5, 3.5, 2.9, 2.5]}, "ωB97M-V_log10_chance_per_collision": [-33.6, -27.9, -24.2, -21.6], "ωB97M-V_limited_at_300_°C_by": "a saddle", "ωB97M-V_tunnelling_factor_at_the_highest_saddle": [1.0, 1.0, 1.0, 1.0]}, "doubts": ["Some of these results are doubtful; see the notes after them."], "notes_on_the_results": {"doubts": ["In the product the new group has bent back and binds the metal again (Ru–N 2.19 Å, order 0.41), which lowers its enthalpy and entropy. A surface may not allow that, unless it's by a neighbouring group of the site itself.", "The highest saddle is also held by another of the model's groups (Ru–N 2.18 Å, order 0.42). Unless that is a neighbouring group of the site itself, a surface may not offer it, so the saddle may lie too low."]}, "run_times": ["search over shapes, conformers and spins, with the learned potential OrbMol-v2 (26 atoms): 200 s on 16 vCPUs (AMD EPYC).", "ωB97X-D3(BJ) relaxations and vibrations, and single points in four functionals, in PySCF, 2 runs (13 to 26 atoms): 249 to 8,035 s each on 8 vCPUs (AMD EPYC).", "search over shapes, conformers and spins, with the learned potential OrbMol-v2, 3 runs (13 to 22 atoms): 39 to 159 s each on 4 vCPUs (AMD EPYC).", "ωB97X-D3(BJ) relaxations and vibrations, and single points in four functionals, in PySCF (22 atoms): 3,059 s on 16 vCPUs (AMD EPYC).", "ωB97X-D3(BJ) relaxations and vibrations, and single points in four functionals, in PySCF (17 atoms): 633 s on 4 vCPUs (AMD EPYC).", "search for a reaction's path, with the learned potential OrbMol-v2, 2 runs (39 atoms): 4,048 to 4,668 s each on 16 vCPUs (AMD EPYC).", "ωB97X-D3(BJ) saddle search and vibrations, and single points in four functionals, in PySCF (39 atoms): 6,339 s on 32 vCPUs (AMD EPYC).", "ωB97X-D3(BJ) relaxation of a complex, its vibrations, and single points in four functionals, in PySCF (39 atoms): 13,870 s on 32 vCPUs (Intel Xeon)."]}